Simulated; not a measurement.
{"series": "Os in place of Nb at the dislocations of Nb", "what_changes": "the dislocation", "about": "These values are gathered from the members' own records, and the series may have further members that aren't given here. A pair of members is compared in the methods that have both. The methods disagree on it if two put it in opposite orders, each by more than any stated margin, and it's otherwise too close to tell if one is within that margin. Signs are counted likewise. A percentage is null where the mean size is within the margin. Agreement between methods doesn't show that they're right.", "quantities": [{"quantity": "the binding energy at the best place found, in eV (positive for attraction)", "methods_and_checks": ["Plane-wave PAW DFT, on periodic arrays of dislocations 1 to 4 nm apart. PBEsol relaxed the structures, or RPBE those of Fe, Co and Ni, and the other methods are single points. This kind of calculation narrowly missed its check against measurements. r²SCAN gave 9 of 13 bindings within a factor of 1.5 (median error 18%), while H in Al, N in Fe, O in Ta and Ag in Al were 36 to 70% too weak. Differences between like cases had 13 of 16 signs right, but a median error of 53%, where 50% was allowed. That covers only the hosts Al, Fe, Ni, Cu, Ag, Ta and W."], "members": [{"member": "1/2⟨111⟩ edge dislocation", "note": "Its record lists doubts.", "PBEsol": -0.03, "r²SCAN": -0.04, "RPBE": 0.0}, {"member": "1/2⟨111⟩ screw dislocation", "note": "Its record lists doubts.", "PBEsol": -0.07, "r²SCAN": -0.05, "RPBE": -0.05}, {"member": "1/2⟨111⟩ 71° mixed dislocation", "note": "Its record lists doubts.", "PBEsol": 0.01, "r²SCAN": 0.02, "RPBE": 0.06}], "agreement": {"margin": 0.03, "all methods": {"on_each_member's_sign": {"agree": 1, "disagree": 0, "too_close_to_tell": 2}, "on_each_pair's_order": {"agree": 2, "disagree": 0, "too_close_to_tell": 1}}, "r²SCAN against PBEsol": {"on_each_member's_sign": {"agree": 1, "disagree": 0, "too_close_to_tell": 2}, "on_each_pair's_order": {"agree": 2, "disagree": 0, "too_close_to_tell": 1}, "mean_difference": 0.00667, "mean_absolute_difference_as_percent_of_the_mean_size": 36.4, "mean_absolute_difference_in_changes_between_members_as_percent_of_their_mean_size": 37.5}, "RPBE against PBEsol": {"on_each_member's_sign": {"agree": 1, "disagree": 0, "too_close_to_tell": 2}, "on_each_pair's_order": {"agree": 3, "disagree": 0}, "mean_difference": 0.0333, "mean_absolute_difference_as_percent_of_the_mean_size": 90.9, "mean_absolute_difference_in_changes_between_members_as_percent_of_their_mean_size": 37.5}}}]}